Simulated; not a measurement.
{"material": "R-3m KLaTe₂(01-12) on R-3 CaPdF₆(11-20)", "family": "junctions of semiconductors and insulators", "design": {"substrate": "CaPdF6", "film": "KLaTe2", "fit": 1}, "method": "One abrupt interface between two stoichiometric slabs in vacuum, at 0 K, with the film strained to the substrate. Indices are on the axes of each space group's standard setting. Each crystal was relaxed beforehand in r²SCAN+rVV10 in VASP. The learned potential PET-MAD ranked its faces and endings, and with D3 chose the arrangement, and but for magnetic metals and some other magnets set the film's thinning and inner displacements and each slab's far face, which DFT holds as they are. r²SCAN+rVV10 in our DFT code (PAW, 480 eV, dipole correction) relaxed up to 6 Å on each side of the interface, and the same atoms of each slab alone, for up to three pairs of endings. The values are those of the pair with the highest work of separation less the cost of its two cuts, which is the potential's less what the bare slabs gain in DFT. Band edges are those of the unstrained bulk crystals in HSE06, plus any spin–orbit shift from r²SCAN in VASP, lined up by the atoms' potentials in each slab's middle, and followed to the interface along any field there.", "check_against_measurements": {"summary": "The valence offsets were compared with published measurements on 103 pairs, whatever face was measured, and the conduction offsets on 40, many of them derived from measured gaps. They were 0.91 and 0.93 eV off (root mean square). Half of the valence offsets were within 0.38 eV, but 19 missed by over 1 eV, and the worst by 3.9 eV. Sorted afterwards, those with a face that is said to be made neutral by a partly filled plane, or with a warning of a field, did no better than predicting no change, and those with a gap of over 6 eV were about 1.2 eV off. The work and the dipole are unchecked. About a fifth of the library was added after this comparison: most of its magnets, ordered alloys and semimetals, every crystal of over 24 atoms, and those with Pr, Nd or a noble gas.", "properties": {"valence offset": {"bar": "missed, with a mean error in a change of 0.92 eV, against a bar of 0.35 and 1.76 for predicting no change", "least_change_taken_as_resolved": "0.95 eV"}, "conduction offset": {"bar": "missed, with a mean error in a change of 0.70 eV, against a bar of 0.35 and 1.42 for predicting no change", "least_change_taken_as_resolved": "0.95 eV"}}}, "known_limit": "Our DFT code often warns that a k-mesh, which is shifted off Γ, lacks the crystal's symmetry. For 107 bulk crystals with that warning, the HSE06 gaps were within 0.1 eV of VASP's. Its effect on the slabs is untested.", "warnings": ["Nothing tests how far the two crystals would react in time, or whether this interface could be grown. Other faces, endings or oxygen contents can give very different values."], "caution": "Some of these results are doubtful; see the notes after them.", "substrate": {"formula": "CaPdF6", "space_group": "R-3", "lattice_lengths_A": [5.058, 5.058, 14.7], "face": "(11-20)", "cells_in_the_ending": 1, "outer_planes_before_relaxing": "F, F₂ at 0.8 Å, CaPd at 1.5 Å, F₃ at 2.4 Å (the cut goes through a plane of F₃, and leaves it partly filled, with F)", "on_the_relaxed_bare_face": "each element's outermost atom lies at a depth of 0.0 Å for F, 1.7 Å for Pd and 2.1 Å for Ca", "hse06_gap_eV": 4.43, "r2scan_rvv10_gap_without_spin_orbit_coupling_eV": 2.65, "spin_orbit_coupling_included": true, "bare_ionisation_energy_eV": 10.82, "bare_electron_affinity_eV": 6.39}, "film": {"formula": "KLaTe2", "space_group": "R-3m", "lattice_lengths_A": [4.692, 4.692, 24.261], "face": "(01-12)", "cells_in_the_ending": 1, "outer_planes_before_relaxing": "Te, KLa at 1.8 Å (the cut goes through a plane of Te₂, and leaves it partly filled, with Te)", "on_the_relaxed_bare_face": "each element's outermost atom lies at a depth of 0.0 Å for Te, 1.6 Å for La and 1.7 Å for K", "note": "The lattice lengths are the unstrained crystal's, and the bare levels the strained film's.", "hse06_gap_eV": 1.96, "r2scan_rvv10_gap_without_spin_orbit_coupling_eV": 1.93, "spin_orbit_coupling_included": true, "bare_ionisation_energy_eV": 5.92, "bare_electron_affinity_eV": 3.96}, "fit": "3 cells of KLaTe₂(01-12) on 3 of CaPdF₆(11-20), with [01-1-1] along [1-100], in 128.8 Å² and 252 atoms; the film is strained by +4.4% and +2.7% in the plane and −2.6% along its normal", "values": {"valence_offset_eV": 3.29, "conduction_offset_eV": 0.81, "work_of_separation_J_per_m2": 2.89, "shortest_distance_across_A": 2.21, "interface_dipole_eV": -1.62, "alignment": "staggered (type II), with the lower conduction edge in CaPdF₆ and the higher valence edge in KLaTe₂"}, "standard_errors": {}, "definitions": {"valence_offset_eV": "The film's valence edge less the substrate's.", "conduction_offset_eV": "The film's conduction edge less the substrate's.", "work_of_separation_J_per_m2": "The energy to part the interface into two relaxed slabs, with the film still strained.", "shortest_distance_across_A": "The shortest distance between an atom of the substrate and one of the film.", "interface_dipole_eV": "How far joining raises the film's levels against the substrate's, from where a common vacuum level puts them."}, "search": ["the learned potential PET-MAD, with D3's dispersion, relaxed 32 placings, and has a work of separation of 2.79 J/m² for this one", "CaPdF₆ ends, before relaxing and in one cell of its face, in F, F₂ at 0.8 Å, CaPd at 1.5 Å, F₃ at 2.4 Å (the cut goes through a plane of F₃, and leaves it partly filled, with F)", "KLaTe₂ ends, before relaxing and in one cell of its face, in Te, KLa at 1.8 Å (the cut goes through a plane of Te₂, and leaves it partly filled, with Te)"], "other_endings": [], "bonding": "shortest distance across 2.21 Å (La–F, the film's atom first); contacts within 1.17 times their covalent radii and 0.7 Å of both atoms' shortest: La–F 10.9 per nm² at 2.21–2.62 Å, K–F 10.9 per nm² at 2.39–2.99 Å, Te–Pd 0.8 per nm² at 2.65 Å", "structure": {"cell_A": [[-4.485, 7.526, 0.0], [-12.628, -7.526, 0.0], [0.0, 0.0, 53.76]], "symbols": "F F F Ca Pd F F F F F F Ca Pd F F F F F F Ca Pd F F F F F F Ca Pd F F F F F F Ca Pd F F F F F F Ca Pd F F F F F F Ca Pd F F F F F F Ca Pd F F F F F F Ca Pd F F F F F F Ca Pd F F F F F F Ca Pd F F F F F F Ca Pd F F F F F F Ca Pd F F F F F F Ca Pd F F F F F F Ca Pd F F F F F F Ca Pd F F F F F F Ca Pd F F F F F F Ca Pd F F F F F F Ca Pd F F F F F F Ca Pd F F F F F F Ca Pd F F F F F F Ca Pd F F F F F F Ca Pd F F F F F F Ca Pd F F F Te K La Te Te K La Te Te K La Te Te K La Te Te K La Te Te K La Te Te K La Te Te K La Te Te K La Te Te K La Te Te K La Te Te K La Te Te K La Te Te K La Te Te K La Te", "substrate_atoms": 192, "positions_from_the_learned_potential_A": [[-3.7, 0.23, 7.39], [-8.46, 2.51, 8.52], [-1.13, 0.41, 8.12], [-7.9, 4.23, 9.78], [-8.48, 0.63, 8.95], [-10.16, 0.83, 9.92], [-2.78, -1.24, 9.44], [-5.82, 3.38, 9.96], [-7.52, 1.0, 10.61], [-5.55, -2.07, 10.76], [-9.08, 3.12, 11.31], [-5.7, 0.17, 11.58], [-5.07, 3.89, 11.66], [-6.84, 4.61, 12.03], [-5.7, 2.31, 12.49], [-3.79, -0.63, 12.53], [-5.51, -3.07, 13.3], [-8.28, 1.7, 13.26], [-1.17, -0.61, 13.39], [-7.95, 3.76, 14.08], [-8.56, 0.0, 14.08], [-10.23, 0.61, 14.77], [-3.16, -1.68, 14.94], [-6.01, 3.1, 15.07], [-7.64, 0.66, 15.62], [-6.0, -2.08, 15.76], [-9.12, 3.15, 15.92], [-5.7, 0.0, 16.61], [-5.09, 3.76, 16.61], [-6.77, 4.38, 17.3], [-5.4, 2.08, 17.47], [-3.77, -0.66, 17.6], [-5.39, -3.1, 18.15], [-8.25, 1.68, 18.28], [-1.17, -0.61, 18.45], [-7.95, 3.76, 19.14], [-8.56, 0.0, 19.14], [-10.23, 0.61, 19.83], [-3.16, -1.68, 19.99], [-6.01, 3.1, 20.12], [-7.64, 0.66, 20.68], [-6.0, -2.08, 20.81], [-9.12, 3.15, 20.98], [-5.7, 0.0, 21.67], [-5.09, 3.76, 21.67], [-6.84, 4.2, 22.41], [-5.31, 2.07, 22.53], [-3.83, -0.81, 22.51], [-5.37, -3.19, 23.27], [-7.3, 0.86, 23.38], [-5.7, 6.35, 23.4], [-8.03, 3.17, 23.95], [-8.44, -0.18, 24.52], [-9.52, 1.44, 24.77], [-7.99, 5.36, 24.84], [-6.28, 3.23, 25.35], [-7.22, 0.38, 25.88], [-7.16, -1.73, 27.52], [-9.88, 3.86, 26.21], [-11.39, 0.38, 25.84], [-11.45, 3.15, 27.12], [-6.26, 1.8, 28.03], [-4.28, -0.8, 27.71], [-10.83, 3.66, 28.93], [-15.1, 0.23, 7.39], [-2.76, 2.51, 8.52], [-12.53, 0.41, 8.12], [-14.82, -3.29, 9.78], [-2.77, 0.63, 8.95], [-4.45, 0.83, 9.92], [-14.19, -1.24, 9.44], [-12.74, -4.14, 9.96], [-1.81, 1.0, 10.61], [-4.33, 5.46, 10.76], [-3.37, 3.12, 11.31], [-12.63, -7.36, 11.58], [-11.99, -3.63, 11.66], [-13.76, -2.91, 12.03], [-12.63, -5.22, 12.49], [-15.2, -0.63, 12.53], [-4.29, 4.46, 13.3], [-2.57, 1.7, 13.26], [-12.58, -0.61, 13.39], [-2.24, 3.76, 14.08], [-2.85, 0.0, 14.08], [-4.53, 0.61, 14.77], [-14.57, -1.68, 14.94], [-12.94, -4.42, 15.07], [-1.93, 0.66, 15.62], [-4.79, 5.45, 15.76], [-3.42, 3.15, 15.92], [-0.0, 0.0, 16.61], [-12.02, -3.76, 16.61], [-13.7, -3.15, 17.3], [-12.33, -5.45, 17.47], [-15.18, -0.66, 17.6], [-4.18, 4.42, 18.15], [-2.54, 1.68, 18.28], [-12.58, -0.61, 18.45], [-2.24, 3.76, 19.14], [-2.85, 0.0, 19.14], [-4.53, 0.61, 19.83], [-14.57, -1.68, 19.99], [-12.94, -4.42, 20.12], [-1.93, 0.66, 20.68], [-4.79, 5.45, 20.81], [-3.42, 3.15, 20.98], [-0.0, 0.0, 21.67], [-12.02, -3.76, 21.67], [-13.7, -3.1, 22.31], [-12.45, -5.41, 22.61], [-15.02, -0.58, 22.47], [-4.08, 4.34, 23.26], [-2.25, 1.2, 23.43], [-12.52, -0.29, 23.91], [-14.58, -4.18, 24.05], [-2.89, -0.47, 24.1], [-4.52, 0.25, 24.79], [-14.9, -1.86, 24.87], [-12.67, -3.34, 24.96], [-1.84, -0.37, 25.71], [-5.53, 5.08, 27.59], [-3.61, 3.51, 25.68], [-5.56, -1.4, 26.1], [-4.99, 2.41, 26.59], [-13.89, -5.32, 26.17], [-16.26, -0.7, 27.18], [-3.71, 1.99, 28.05], [-9.4, 0.23, 7.39], [-9.68, -5.02, 8.52], [-6.83, 0.41, 8.12], [-9.12, -3.29, 9.78], [-14.18, 0.63, 8.95], [-11.38, -6.7, 9.92], [-8.48, -1.24, 9.44], [-7.04, -4.14, 9.96], [-13.22, 1.0, 10.61], [-11.25, -2.07, 10.76], [-10.3, -4.41, 11.31], [-11.41, 0.17, 11.58], [-6.29, -3.63, 11.66], [-8.06, -2.91, 12.03], [-11.41, 2.31, 12.49], [-9.49, -0.63, 12.53], [-11.21, -3.07, 13.3], [-13.98, 1.7, 13.26], [-6.88, -0.61, 13.39], [-9.17, -3.76, 14.08], [-14.26, 0.0, 14.08], [-15.94, 0.61, 14.77], [-8.87, -1.68, 14.94], [-11.72, 3.1, 15.07], [-13.34, 0.66, 15.62], [-11.71, -2.08, 15.76], [-10.34, -4.38, 15.92], [-11.41, 0.0, 16.61], [-6.31, -3.76, 16.61], [-7.99, -3.15, 17.3], [-11.11, 2.08, 17.47], [-9.48, -0.66, 17.6], [-11.1, -3.1, 18.15], [-13.95, 1.68, 18.28], [-6.88, -0.61, 18.45], [-9.17, -3.76, 19.14], [-14.26, 0.0, 19.14], [-15.94, 0.61, 19.83], [-8.87, -1.68, 19.99], [-11.72, 3.1, 20.12], [-13.34, 0.66, 20.68], [-11.71, -2.08, 20.81], [-10.34, -4.38, 20.98], [-11.41, 0.0, 21.67], [-6.31, -3.76, 21.67], [-8.04, -3.21, 22.33], [-11.06, 2.05, 22.56], [-9.65, -0.7, 23.1], [-11.0, -3.03, 23.14], [-9.7, -5.77, 23.64], [-7.39, -1.81, 24.44], [-9.18, -3.64, 24.2], [-14.49, -0.05, 24.22], [-16.34, 0.22, 24.55], [-9.76, -1.22, 25.6], [-12.1, 2.52, 25.37], [-13.84, 0.47, 26.05], [-12.23, -0.2, 28.04], [-10.23, -3.81, 26.28], [-4.62, 5.61, 25.38], [-12.09, -4.53, 26.38], [-12.9, 2.26, 28.22], [-9.83, 0.55, 27.7], [-11.55, -5.58, 28.04], [-6.33, -0.88, 46.37], [-3.65, 4.19, 44.61], [-3.73, -0.45, 44.72], [-5.32, 7.0, 42.93], [-4.95, 1.58, 42.64], [-6.5, 4.19, 40.92], [-2.15, 1.68, 40.92], [-3.61, -0.66, 39.12], [-7.68, 1.39, 38.97], [-5.07, 6.58, 37.17], [-4.93, 1.57, 37.17], [-2.19, 1.74, 35.37], [-6.25, 3.78, 35.21], [-3.37, -1.06, 33.42], [-3.5, 3.96, 33.42], [-4.76, 1.6, 31.83], [-9.31, 3.8, 31.88], [-1.86, 0.22, 28.07], [-4.92, 3.67, 29.18], [-14.26, -3.13, 28.1], [-10.54, -3.39, 46.37], [-7.86, 1.68, 44.61], [-7.94, -2.96, 44.72], [-9.53, 4.49, 42.93], [-9.16, -0.92, 42.64], [-10.71, 1.68, 40.92], [-6.36, -0.83, 40.92], [-7.82, -3.17, 39.12], [-11.89, -1.12, 38.97], [-9.28, 4.07, 37.17], [-9.14, -0.94, 37.17], [-6.4, -0.77, 35.37], [-10.46, 1.27, 35.21], [-7.58, -3.57, 33.42], [-7.71, 1.45, 33.42], [-9.29, -0.83, 31.62], [-13.37, 1.11, 31.52], [-5.98, -0.81, 29.5], [-10.84, 1.38, 29.52], [-7.86, 2.65, 29.88], [-2.12, 1.63, 46.37], [-12.07, -0.82, 44.61], [-12.15, -5.47, 44.72], [-13.74, 1.99, 42.93], [-13.37, -3.43, 42.64], [-14.92, -0.83, 40.92], [-10.57, -3.34, 40.92], [-12.03, -5.67, 39.12], [-3.47, 3.9, 38.97], [-13.49, 1.56, 37.17], [-13.35, -3.45, 37.17], [-10.6, -3.28, 35.37], [-14.67, -1.23, 35.21], [-11.79, -6.08, 33.42], [-11.92, -1.06, 33.42], [-13.26, -3.69, 32.13], [-4.37, 6.1, 31.24], [-9.45, -2.14, 28.08], [-14.58, 0.21, 28.33], [-12.47, -2.38, 29.91]], "relaxed_positions_A": [[-3.7, 0.23, 7.39], [-8.46, 2.51, 8.52], [-1.13, 0.41, 8.12], [-7.9, 4.23, 9.78], [-8.48, 0.63, 8.95], [-10.16, 0.83, 9.92], [-2.78, -1.24, 9.44], [-5.82, 3.38, 9.96], [-7.52, 1.0, 10.61], [-5.55, -2.07, 10.76], [-9.08, 3.12, 11.31], [-5.7, 0.17, 11.58], [-5.07, 3.89, 11.66], [-6.84, 4.61, 12.03], [-5.7, 2.31, 12.49], [-3.79, -0.63, 12.53], [-5.51, -3.07, 13.3], [-8.28, 1.7, 13.26], [-1.17, -0.61, 13.39], [-7.95, 3.76, 14.08], [-8.56, 0.0, 14.08], [-10.23, 0.61, 14.77], [-3.16, -1.68, 14.94], [-6.01, 3.1, 15.07], [-7.64, 0.66, 15.62], [-6.0, -2.08, 15.76], [-9.12, 3.15, 15.92], [-5.7, 0.0, 16.61], [-5.09, 3.76, 16.61], [-6.77, 4.38, 17.3], [-5.4, 2.08, 17.47], [-3.77, -0.66, 17.6], [-5.39, -3.1, 18.15], [-8.25, 1.68, 18.28], [-1.17, -0.61, 18.45], [-7.95, 3.76, 19.14], [-8.56, 0.0, 19.14], [-10.23, 0.61, 19.83], [-3.16, -1.68, 19.99], [-6.01, 3.1, 20.12], [-7.64, 0.66, 20.68], [-6.0, -2.08, 20.81], [-9.12, 3.15, 20.98], [-5.7, 0.0, 21.67], [-5.09, 3.76, 21.67], [-6.8, 4.19, 22.43], [-5.15, 2.07, 22.51], [-3.84, -0.77, 22.52], [-5.32, -3.16, 23.18], [-7.24, 0.98, 23.09], [-5.7, 6.45, 23.32], [-8.08, 2.88, 23.92], [-8.18, -0.5, 24.73], [-9.26, 1.19, 24.91], [-7.83, 5.36, 24.79], [-6.55, 2.98, 25.5], [-6.86, 0.03, 26.03], [-6.8, -2.28, 27.64], [-9.56, 3.58, 25.76], [-10.99, -0.22, 25.37], [-11.05, 2.82, 26.78], [-6.45, 1.59, 28.04], [-4.17, -1.01, 27.71], [-9.99, 3.03, 28.46], [-15.1, 0.23, 7.39], [-2.76, 2.51, 8.52], [-12.53, 0.41, 8.12], [-14.82, -3.29, 9.78], [-2.77, 0.63, 8.95], [-4.45, 0.83, 9.92], [-14.19, -1.24, 9.44], [-12.74, -4.14, 9.96], [-1.81, 1.0, 10.61], [-4.33, 5.46, 10.76], [-3.37, 3.12, 11.31], [-12.63, -7.36, 11.58], [-11.99, -3.63, 11.66], [-13.76, -2.91, 12.03], [-12.63, -5.22, 12.49], [-15.2, -0.63, 12.53], [-4.29, 4.46, 13.3], [-2.57, 1.7, 13.26], [-12.58, -0.61, 13.39], [-2.24, 3.76, 14.08], [-2.85, 0.0, 14.08], [-4.53, 0.61, 14.77], [-14.57, -1.68, 14.94], [-12.94, -4.42, 15.07], [-1.93, 0.66, 15.62], [-4.79, 5.45, 15.76], [-3.42, 3.15, 15.92], [0.0, 0.0, 16.61], [-12.02, -3.76, 16.61], [-13.7, -3.15, 17.3], [-12.33, -5.45, 17.47], [-15.18, -0.66, 17.6], [-4.18, 4.42, 18.15], [-2.54, 1.68, 18.28], [-12.58, -0.61, 18.45], [-2.24, 3.76, 19.14], [-2.85, 0.0, 19.14], [-4.53, 0.61, 19.83], [-14.57, -1.68, 19.99], [-12.94, -4.42, 20.12], [-1.93, 0.66, 20.68], [-4.79, 5.45, 20.81], [-3.42, 3.15, 20.98], [0.0, 0.0, 21.67], [-12.02, -3.76, 21.67], [-13.69, -3.18, 22.43], [-12.35, -5.44, 22.52], [-15.9, -0.49, 23.43], [-4.09, 4.36, 23.24], [-2.33, 1.36, 23.47], [-12.21, -0.33, 23.61], [-14.71, -4.11, 24.3], [-2.87, -0.4, 24.1], [-4.48, 0.24, 24.91], [-14.79, -2.02, 25.26], [-12.54, -4.1, 25.1], [-1.76, -0.14, 25.65], [-5.31, 5.48, 27.41], [-3.95, 3.62, 25.76], [-5.37, -1.69, 26.05], [-5.22, 2.5, 26.81], [-14.34, -5.05, 26.62], [-15.44, -1.47, 28.94], [-3.88, 2.24, 28.28], [-9.4, 0.23, 7.39], [-9.68, -5.02, 8.52], [-6.83, 0.41, 8.12], [-9.12, -3.29, 9.78], [-14.18, 0.63, 8.95], [-11.38, -6.7, 9.92], [-8.48, -1.24, 9.44], [-7.04, -4.14, 9.96], [-13.22, 1.0, 10.61], [-11.25, -2.07, 10.76], [-10.3, -4.41, 11.31], [-11.41, 0.17, 11.58], [-6.29, -3.63, 11.66], [-8.06, -2.91, 12.03], [-11.41, 2.31, 12.49], [-9.49, -0.63, 12.53], [-11.21, -3.07, 13.3], [-13.98, 1.7, 13.26], [-6.88, -0.61, 13.39], [-9.17, -3.76, 14.08], [-14.26, 0.0, 14.08], [-15.94, 0.61, 14.77], [-8.87, -1.68, 14.94], [-11.72, 3.1, 15.07], [-13.34, 0.66, 15.62], [-11.71, -2.08, 15.76], [-10.34, -4.38, 15.92], [-11.41, 0.0, 16.61], [-6.31, -3.76, 16.61], [-7.99, -3.15, 17.3], [-11.11, 2.08, 17.47], [-9.48, -0.66, 17.6], [-11.1, -3.1, 18.15], [-13.95, 1.68, 18.28], [-6.88, -0.61, 18.45], [-9.17, -3.76, 19.14], [-14.26, 0.0, 19.14], [-15.94, 0.61, 19.83], [-8.87, -1.68, 19.99], [-11.72, 3.1, 20.12], [-13.34, 0.66, 20.68], [-11.71, -2.08, 20.81], [-10.34, -4.38, 20.98], [-11.41, 0.0, 21.67], [-6.31, -3.76, 21.67], [-8.01, -3.2, 22.33], [-11.01, 2.07, 22.53], [-9.59, -0.97, 23.43], [-11.09, -3.1, 23.17], [-9.89, -5.79, 24.12], [-7.37, -2.31, 24.82], [-9.19, -3.66, 24.27], [-14.45, -0.12, 24.69], [-16.31, -0.01, 26.64], [-10.24, -2.3, 25.75], [-12.08, 2.42, 25.2], [-13.16, 0.02, 26.3], [-12.63, -0.46, 28.96], [-10.47, -4.86, 26.96], [-4.51, 5.84, 25.26], [-12.44, -4.95, 26.82], [-12.55, 2.16, 28.04], [-10.25, -0.03, 27.72], [-12.33, -5.87, 28.58], [-6.85, -0.75, 46.32], [-4.17, 4.32, 44.55], [-4.25, -0.32, 44.67], [-5.84, 7.13, 42.88], [-5.46, 1.71, 42.59], [-7.01, 4.32, 40.86], [-2.66, 1.81, 40.86], [-4.13, -0.53, 39.06], [-8.19, 1.52, 38.91], [-5.59, 6.71, 37.11], [-5.45, 1.7, 37.11], [-2.7, 1.87, 35.31], [-6.77, 3.91, 35.16], [-3.89, -0.93, 33.36], [-4.02, 4.09, 33.36], [-5.56, 1.84, 31.5], [-9.55, 3.87, 31.57], [-2.1, 0.25, 28.18], [-4.37, 4.39, 29.09], [-12.57, -2.64, 28.11], [-11.06, -3.26, 46.32], [-8.38, 1.81, 44.55], [-8.46, -2.83, 44.67], [-10.05, 4.62, 42.88], [-9.67, -0.79, 42.59], [-11.22, 1.81, 40.86], [-6.87, -0.7, 40.86], [-8.34, -3.04, 39.06], [-12.4, -0.99, 38.91], [-9.8, 4.2, 37.11], [-9.66, -0.81, 37.11], [-6.91, -0.64, 35.31], [-10.98, 1.4, 35.16], [-8.1, -3.44, 33.36], [-8.23, 1.58, 33.36], [-9.57, -0.85, 31.68], [-13.63, 1.33, 31.47], [-6.02, -0.7, 29.27], [-10.88, 1.14, 29.53], [-7.64, 2.77, 29.86], [-2.64, 1.76, 46.32], [-12.59, -0.7, 44.55], [-12.67, -5.34, 44.67], [-14.26, 2.12, 42.88], [-13.88, -3.3, 42.59], [-15.43, -0.7, 40.86], [-11.08, -3.21, 40.86], [-12.55, -5.54, 39.06], [-3.98, 4.03, 38.91], [-14.01, 1.69, 37.11], [-13.87, -3.32, 37.11], [-11.12, -3.15, 35.31], [-15.19, -1.1, 35.16], [-12.31, -5.95, 33.36], [-12.44, -0.93, 33.36], [-14.74, -4.71, 31.1], [-5.39, 6.17, 31.54], [-9.15, -2.58, 27.99], [-14.64, 0.58, 28.14], [-12.33, -3.4, 30.68]], "largest_force_eV_per_A": 0.078}, "notes_on_the_results": {"warnings": ["Alone, the slab of CaPdF₆ carries a field, by which its bare levels were moved 0.15 eV.", "Alone, the slab of CaPdF₆ has states deep in its gap, as a face that isn't fully reconstructed does. Its bare levels, the dipole and the work may therefore be far from a real surface's, and so may the line-up where the crystals hardly bond.", "KLaTe₂'s bare levels, and so the dipole, are those of its partly filled plane, and may be far from a real surface's. So may the line-up, where the crystals hardly bond.", "The joined cell has rearranged, moving an atom of F in CaPdF₆ by 4.0 Å and an atom of Te in KLaTe₂ by 4.2 Å, and another search could end elsewhere.", "The crystals have begun to react or mix, and the values include that. These atoms have lost at least half of their shortest bonds to their own crystal, and are bonded to the other: 3 F of CaPdF₆ (from Pd to K), 5 F of CaPdF₆ (from Pd to La), 1 K of KLaTe₂ (from Te to F) and 1 La of KLaTe₂ (from Te to F)."]}, "run_times": ["structure search with the learned potential PET-MAD and D3 (252 atoms): 873 s on 16 vCPUs (Intel Xeon).", "r²SCAN+rVV10 potentials and edges of a bulk crystal in our DFT code, 2 runs (4 to 8 atoms): 5 to 11 s each on 16 vCPUs (AMD EPYC, Intel Xeon).", "HSE06 band edges of a bulk crystal in our DFT code, 2 runs (4 to 8 atoms): 9 to 24 s each on 16 vCPUs (AMD EPYC).", "r²SCAN+rVV10 relaxation of a slab in our DFT code, 5 runs (60 to 252 atoms): 84 to 4,231 s each on 16 vCPUs (AMD EPYC, Intel Xeon).", "r²SCAN+rVV10 single point of a slab in our DFT code (252 atoms): 1,166 s on 60 vCPUs (Intel Xeon).", "r²SCAN+rVV10 single point of a slab in our DFT code, 2 runs (60 to 192 atoms): 86 to 413 s each on 16 vCPUs (Intel Xeon)."]}